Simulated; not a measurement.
{"formula": "RbCeF5", "space_group": "C2/c", "property": "effective masses", "method": {"name": "r²SCAN without spin–orbit coupling or phonons, as the bare bands' conductivity masses, averaged over each edge's carriers at 300 K", "program": "The DFT code and BoltzTraP2 26.3.1"}, "notes": ["A carrier's mass is the harmonic mean over directions.", "The distance to the next band is the least at one k-point, among the states within 0.1 eV of the edge.", "A density-of-states mass gives the effective density of states at 300 K, and can lie under the conductivity mass where a band isn't parabolic.", "Values are capped at 50 mₑ. A heavier mass is only rough, and the interpolation's noise can make it far too light.", "Coordinates of k are in the reciprocal axes of the conventional cell.", "The remaining notes are on the crystal's structure and ground state.", "The gap of a halide in r²SCAN is typically 25 to 35% too narrow, by our tests."], "caution": "Some of these results are doubtful; see the notes after them.", "values": {"electron_mass_mₑ": 42, "electron_masses_by_direction_mₑ": {"at 4° from c": 19, "at 4° from the normal to the bc plane": "over 50", "along b": "over 50"}, "electron_density_of_states_mass_mₑ": 27, "effective_density_of_conduction_states_at_300_K_per_cm3": 3.5e+21, "conduction_bottom_at": "zone-boundary point k = (0.5, 0.5, 0)", "distance_to_the_next_conduction_band_eV": 0.0, "hole_mass_mₑ": 14, "hole_masses_by_direction_mₑ": {"at 15° from the normal to the bc plane": 9.2, "at 15° from c": 12, "along b": 40}, "hole_density_of_states_mass_mₑ": 19, "effective_density_of_valence_states_at_300_K_per_cm3": 2.1e+21, "valence_top_at": "near k = (0.32, 0, 0.09)", "distance_to_the_next_valence_band_eV": 0.0}, "structure": {"cell": {"a": 4.51, "b": 16.86, "c": 6.122, "beta": 92.32}, "sites": [["Rb", "4e", 0, 0.1777, 0.25], ["Ce", "4e", 0, 0.4265, 0.25], ["F", "4e", 0, 0.8924, 0.25], ["F", "8f", 0.0166, 0.3287, 0.0259], ["F", "8f", 0.2262, 0.47, 0.589]], "relaxed_in": "r²SCAN", "starting_structure": "a guess, made by putting other elements into another crystal's structure, and relaxing or resizing it with learned potentials"}, "ground_state": {"method": "r²SCAN", "program": "dft", "energy_above_hull_meV_per_atom": 0, "magnetic_order": "none"}, "notes_on_the_results": {"notes": ["The conduction band comes within 0.02 eV of its bottom at a point near k = (0.42, 0.97, 0.03) too.", "Electrons, whose edge lies at the zone-boundary point k = (0.5, 0.5, 0): 18.9 mₑ at 4° from c, 52 at 4° from the normal to the bc plane and over 9700 along b, with a harmonic mean of 41.6. Their band comes within 0.02 eV of that edge at a point near k = (0.42, 0.97, 0.03), where the gap counts as direct. Their density-of-states mass, with all bands and valleys, is 27.0 mₑ. At the edge's own wavevector, the next band lies 0.04 eV higher. Among the states within 0.1 eV of the edge, that vertical distance falls to zero.", "The valence band comes within 0.02 eV of its top at a point near k = (0.42, 0.97, 0.03) too.", "HSE06 puts a band edge in another valley, so the masses may differ from these.", "The conduction band may be cerium's 4f, which r²SCAN misplaces.", "A check of the slopes at some points suggests that the interpolation makes the holes about 8% too heavy."], "on_the_method": {"known_error": "We have no test on bands as narrow as its electrons' and holes', whose masses depend strongly on the functional, and whose real carriers often hop as small polarons."}}, "run_times": {"this_property": ["r²SCAN single point with band energies, 5 runs (14 atoms, 40 k-points): from 8 s (bands at 74 k-points) to 17 s (bands at 320 k-points) on 16 vCPUs (Intel Xeon), summing to 70 s.", "r²SCAN single point with band energies (14 atoms, 40 k-points, bands at 2 k-points): 7 s on 4 vCPUs (Intel Xeon).", "BoltzTraP2, band interpolation and Boltzmann transport (14 atoms, 23 bands, 442 irreducible k-points): 11 s on 4 vCPUs (Intel Xeon).", "Together these used 20 vCPU-minutes."]}}